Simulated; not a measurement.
{"title": "Ordered monolayers of R–SH (R = dodecyl) on bare β-Mo₂N(001), with an N-rich top layer", "method": "Plane-wave PAW DFT in VASP 6.6.1, at 0 K with no vibrations. rev-vdW-DF2 relaxed the structures, and r²SCAN+rVV10, optB88-vdW and BEEF-vdW are single points on those. The three vdW-DFs use VASP's recommended PAW datasets at 500 eV, and r²SCAN+rVV10 harder ones at 600 eV. The single points have real-space projectors, a dipole correction and on a metal a finer mesh of k-points than the relaxations. Smearing is Gaussian, of 0.15 eV on a metal and otherwise 0.03, and energies are extrapolated to none. At each density, rigid molecules with extended chains were packed from random starts, the learned potential PET-MAD-S with D3 relaxed and varied the best of those, and DFT relaxed the lowest few. The free molecule is the lowest of up to four conformers, with its chain extended.", "known_errors": "This kind of calculation missed our marks against measured monolayers, each of which was compared at its measured density, or else at the one with the lowest energy per molecule. For 33 layers the change of work function was off by 0.5 to 0.6 eV (69 to 87%, by the functional), mostly too negative, which is about as poor as guessing one value. Only 8 of those were measured from a clean face, and there rev-vdW-DF2 was off by 0.4 eV (56%). The tilts of 22 were off by 23° (109%), mostly too large. The thicknesses of 13 were off by 18%, and the densities of 18 by 19%, both mostly too small. The energies are unchecked. A second, harder search of 55 random layers found a packing over 0.1 eV lower for 3 of them, by up to 0.3 eV (16%). It moved their changes of work function, which depend strongly on the packing, by about 0.14 eV (12%) on average, and by up to 1.6 eV. Finer k-points moved 16 layers' energies by at most 0.02 eV (0.3% on average). The layer is a perfect crystal with at most three molecules in its cell, on a flat face. So small a cell can space the heads unevenly, which overstates a layer's crowding. A real layer has disordered chains, domains and pinholes, and may rebuild the face, as thiolates do on Cu, Ag and Au by binding adatoms. The search started from the stated form of the head, with acidic protons free to move, so another form may be lower. No barrier to forming the layer, or to its falling apart, was calculated. The energies leave out the entropy that a gas loses on binding, and any solvent, so they don't by themselves say which density forms. ", "face": {"name": "bare β-Mo₂N(001), with an N-rich top layer", "made": "The slab was cut from the bulk crystal, with 4 atomic layers. The lowest 2 are held at the bulk's places. A wide search with a learned potential then found this form, in which the second layer's N have moved up into the top one. In rev-vdW-DF2, in our DFT code and a larger cell, it's 1.7 eV per nm² lower than the relaxed cut. It keeps the lattice constants of r²SCAN+rVV10, and was relaxed again in each layer's own cell.", "caveat": "In r²SCAN+rVV10 this slab can have weak magnetic moments, which may be an artefact of the functional. The values here are with no spin. A layer may bind the face as it was cut so much more strongly as to undo this form, which the search didn't try."}, "molecule": {"formula": "C₁₂H₂₆S", "smiles": "SCCCCCCCCCCCC", "R": "dodecyl"}, "equation": "R–SH → RS* + ½ H₂", "notation": "* marks what is on the face, and a negative energy is downhill from the clean face and the gas. A tilt is from the face's normal, and the thickness runs from the clean face's highest atom to each molecule's highest, both other than H, and is averaged over the cell's molecules. The change of work function is that of the vacuum level over the face, against that under the slab.", "layers": [{"molecules_per_nm²": 5.54, "area_per_molecule_Å²": 18.0, "molecules_in_the_cell": 1, "k_points": "10×10", "energy_of_the_equation_per_molecule_eV": {"rev-vdW-DF2": -2.48, "r²SCAN+rVV10": -2.61, "optB88-vdW": -2.91, "BEEF-vdW": -1.79}, "energy_per_area_in_rev-vdW-DF2_eV_per_nm²": -13.7, "change_of_work_function_eV": {"rev-vdW-DF2": -0.04, "r²SCAN+rVV10": 0.24, "optB88-vdW": 0.03, "BEEF-vdW": 0.15}, "work_function_of_the_clean_slab_eV": {"rev-vdW-DF2": 3.99, "r²SCAN+rVV10": 3.63, "optB88-vdW": 4.0, "BEEF-vdW": 3.95}, "tilt_of_each_tail_degrees": [22], "thickness_Å": 16.2, "gauche_bonds_within_the_cell's_tails": 0, "each_molecule's_bonds_to_the_face_Å": ["S–Mo 2.56, S–Mo 2.59"], "packings_relaxed_with_the_potential": 50, "DFT's_other_packings_above_it_eV_per_molecule": [0.0, 0.0]}, {"molecules_per_nm²": 3.69, "area_per_molecule_Å²": 27.1, "molecules_in_the_cell": 2, "k_points": "5×7", "energy_of_the_equation_per_molecule_eV": {"rev-vdW-DF2": -2.51, "r²SCAN+rVV10": -2.66, "optB88-vdW": -2.92, "BEEF-vdW": -1.91}, "energy_per_area_in_rev-vdW-DF2_eV_per_nm²": -9.3, "change_of_work_function_eV": {"rev-vdW-DF2": -0.02, "r²SCAN+rVV10": 0.21, "optB88-vdW": 0.03, "BEEF-vdW": 0.13}, "work_function_of_the_clean_slab_eV": {"rev-vdW-DF2": 4.0, "r²SCAN+rVV10": 3.64, "optB88-vdW": 4.01, "BEEF-vdW": 3.96}, "tilt_of_each_tail_degrees": [51, 52], "thickness_Å": 11.8, "gauche_bonds_within_the_cell's_tails": 0, "each_molecule's_bonds_to_the_face_Å": ["S–Mo 2.58, S–Mo 2.60", "S–Mo 2.52, S–Mo 2.65"], "packings_relaxed_with_the_potential": 80, "DFT's_other_packings_above_it_eV_per_molecule": [0.05, 0.05]}], "between_the_densities": {"molecules_per_nm²_with_the_lowest_energy_per_molecule": {"rev-vdW-DF2": 3.69, "r²SCAN+rVV10": 3.69, "optB88-vdW": 3.69, "BEEF-vdW": 3.69}, "one_density_is_within_0.05_eV_of_the_lowest_in_every_method": true, "energy_of_each_added_molecule_eV": {"from 3.69 to 5.54 per nm²": {"rev-vdW-DF2": -2.4, "r²SCAN+rVV10": -2.5, "optB88-vdW": -2.9, "BEEF-vdW": -1.6}}, "note": "An added molecule's energy is a small difference between two layers, which magnifies their errors several times."}, "structure_of_one_layer": {"molecules_per_nm²": 5.54, "cell_Å": [[3.004, -3.004, 0.0], [3.004, 3.004, 0.0], [0.0, 0.0, 42.0]], "atoms_Å": ["Mo 3.00 0.00 1.00 held", "N 1.50 -1.50 1.11 held", "Mo 0.00 0.00 1.22 held", "Mo 1.50 1.50 2.97 held", "N 3.00 0.00 3.09 held", "Mo 1.50 -1.50 3.20 held", "Mo 2.97 3.00 5.04", "Mo 2.96 0.02 5.13", "Mo 1.47 -1.31 7.06", "N 2.81 3.02 7.05", "Mo 1.47 1.34 7.06", "N 3.13 0.02 7.17", "S 1.19 -0.01 9.24", "C 2.62 -0.06 10.38", "C 2.37 0.86 11.57", "C 3.42 0.71 12.68", "C 3.13 1.59 13.90", "C 4.12 1.40 15.05", "C 3.82 2.28 16.26", "C 4.77 2.05 17.43", "C 4.49 2.95 18.64", "C 5.41 2.67 19.83", "C 5.16 3.59 21.03", "C 6.05 3.27 22.23", "C 5.83 4.19 23.43", "H 3.54 0.22 9.83", "H 2.73 -1.11 10.70", "H 1.37 0.64 11.99", "H 2.34 1.91 11.22", "H 3.45 -0.35 13.00", "H 4.42 0.94 12.28", "H 3.11 2.65 13.59", "H 2.10 1.37 14.26", "H 4.11 0.34 15.36", "H 5.14 1.61 14.68", "H 2.78 2.11 16.59", "H 3.86 3.35 15.96", "H 5.82 2.21 17.10", "H 4.71 0.99 17.75", "H 4.60 4.01 18.33", "H 3.44 2.83 18.95", "H 6.46 2.77 19.51", "H 5.28 1.62 20.14", "H 4.09 3.52 21.33", "H 5.32 4.64 20.73", "H 7.11 3.32 21.92", "H 5.87 2.22 22.54", "H 4.79 4.13 23.80", "H 6.03 5.24 23.17", "H 6.50 3.92 24.27"]}, "run_times": ["rev-vdW-DF2 relaxation of a molecule in VASP, with the learned potential PET-MAD-S choosing the steps, 2 runs (39 atoms): 254 to 431 s each on 32 vCPUs (AMD EPYC).", "single points of a molecule in VASP, in rev-vdW-DF2, optB88-vdW, BEEF-vdW (39 atoms): 370 s on 32 vCPUs (AMD EPYC).", "single points of a molecule in VASP, in r²SCAN+rVV10 (39 atoms): 375 s on 32 vCPUs (AMD EPYC).", "rev-vdW-DF2 relaxation of a molecule in VASP, with the learned potential PET-MAD-S choosing the steps (2 atoms): 160 s on 8 vCPUs (AMD EPYC).", "single points of a molecule in VASP, in rev-vdW-DF2, optB88-vdW, BEEF-vdW (2 atoms): 206 s on 8 vCPUs (AMD EPYC).", "single points of a molecule in VASP, in r²SCAN+rVV10 (2 atoms): 183 s on 8 vCPUs (AMD EPYC).", "search over packings with the learned potential PET-MAD-S and D3 (50 atoms): 257 s on 16 vCPUs (AMD EPYC).", "rev-vdW-DF2 relaxation in VASP, with the learned potential PET-MAD-S choosing the steps, 7 runs (12 to 50 atoms): 524 to 4,026 s each on 16 vCPUs (AMD EPYC, Intel Xeon).", "single points in VASP, in rev-vdW-DF2, optB88-vdW, BEEF-vdW, 3 runs (12 to 50 atoms): 972 to 4,713 s each on 16 vCPUs (Intel Xeon).", "single points in VASP, in r²SCAN+rVV10, 4 runs (12 to 112 atoms): 1,359 to 5,142 s each on 32 vCPUs (AMD EPYC, Intel Xeon).", "single points in VASP, in rev-vdW-DF2, with spin (50 atoms): 872 s on 16 vCPUs (AMD EPYC).", "search over packings with the learned potential PET-MAD-S and D3 (112 atoms): 584 s on 32 vCPUs (AMD EPYC).", "rev-vdW-DF2 relaxation in VASP, with the learned potential PET-MAD-S choosing the steps, 3 runs (112 atoms): 3,813 to 8,972 s each on 32 vCPUs (Intel Xeon).", "single points in VASP, in rev-vdW-DF2, optB88-vdW, BEEF-vdW (112 atoms): 5,438 s on 32 vCPUs (AMD EPYC).", "single points in VASP, in rev-vdW-DF2, with spin (112 atoms): 2,879 s on 32 vCPUs (AMD EPYC)."]}